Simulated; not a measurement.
{"material": "Pm-3m NiAl(110) on Fm-3m NiO(100)", "family": "metals on semiconductors and insulators", "design": {"substrate": "NiO", "film": "NiAl", "fit": 1}, "method": "One abrupt interface between two stoichiometric slabs in vacuum, at 0 K, with the film strained to the substrate. Indices are on the axes of each space group's standard setting. Each crystal was relaxed beforehand in r²SCAN+rVV10 in VASP. The learned potential PET-MAD ranked its faces and endings, and with D3 chose the arrangement, and but for magnetic metals and some other magnets set the film's thinning and inner displacements and each slab's far face, which DFT holds as they are. r²SCAN+rVV10 in our DFT code (PAW, 480 eV, dipole correction) relaxed up to 6 Å on each side of the interface, and the same atoms of each slab alone, for up to three pairs of endings. The values are those of the pair with the highest work of separation less the cost of its two cuts, which is the potential's less what the bare slabs gain in DFT. Band edges are those of the unstrained bulk crystals in HSE06, plus any spin–orbit shift from r²SCAN in VASP, lined up by the atoms' potentials in each slab's middle, and followed to the interface along any field there.", "check_against_measurements": {"summary": "The barriers were compared with published measurements on 249 pairs, whatever face was measured and with a pair's two barriers related by its measured gap, and were 0.45 eV off for electrons and 0.53 for holes (root mean square), with the largest misses on wide gaps. Their differences between two substrates under one metal beat predicting none, though for electrons only narrowly without the gaps of over 5 eV, but those between two metals on one substrate didn't: they were 0.44 eV off against 0.38, though 70% of those measured at 0.2 eV or more had the right sign. The works were compared with those of 62 pairs, mostly from liquid drops on ceramics or glass and then raised by 28% (the median by which the solid metals' calculated surface energies exceed their liquids' measured surface tensions), and were 0.76 J/m² too high on average, most of all on nitrides, SiC and diamond, and their differences were worse than predicting none (1.04 against 0.54 J/m²). The dipole is unchecked. Where two metals' barriers were calculated to differ by 0.65 eV or more, the measured difference was typically a third of that, so a ranking of metals is the calculation's, and may not hold in real contacts. The 25 electron barriers that were calculated at 0.6 eV or less, with 1.5 eV or more for holes, were 0.5 eV too low on average. About a fifth of the library was added after this comparison: most of its magnets, ordered alloys and semimetals, every crystal of over 24 atoms, and those with Pr, Nd or a noble gas. Eleven electron barriers with those metals, seven of them Cr's, were then 0.77 eV off, or 0.43 without Cr on BN, which was 2.2 eV too low. Three more were stopped unfinished.", "properties": {"electron barrier": {"bar": "missed, with an error in a change of substrate of 0.63 eV, against a bar of 0.40 and 1.31 for predicting no change", "least_change_taken_as_resolved": "0.65 eV"}, "hole barrier": {"bar": "missed, with an error in a change of substrate of 0.80 eV, against a bar of 0.40 and 1.71 for predicting no change", "least_change_taken_as_resolved": "0.8 eV"}}, "failed": {"a barrier's change between two metals on one substrate": "an error of 0.44 eV, against a bar of 0.40 and 0.38 for predicting no change", "work of separation": "an error in a change of 1.04 J/m², against a bar of 0.45 and 0.54 for predicting no change"}}, "known_limit": "Against measurements of liquid metals on crystals with a gap, this method's works of separation did worse than predicting no change. They are those of ideal, clean faces, and can be many times the measured ones, above all on diamond, SiC and nitrides. Our DFT code often warns that a k-mesh, which is shifted off Γ, lacks the crystal's symmetry. For 107 bulk crystals with that warning, the HSE06 gaps were within 0.1 eV of VASP's. Its effect on the slabs is untested.", "warnings": ["HSE06 can miss a magnet's gap by over 1 eV. It makes those of iron(III)'s and chromium(III)'s oxides too wide, and those of manganese(II)'s compounds too narrow.", "Nothing tests how far the two crystals would react in time, or whether this interface could be grown. Other faces, endings or oxygen contents can give very different values."], "substrate": {"formula": "NiO", "space_group": "Fm-3m", "lattice_lengths_A": [4.149, 4.149, 4.149], "face": "(100)", "cells_in_the_ending": 1, "outer_planes_before_relaxing": "Ni₂O₂, Ni₂O₂ at 2.1 Å", "on_the_relaxed_bare_face": "each element's outermost atom lies at a depth of 0.0 Å for O and 0.0 Å for Ni", "space_group_note": "The group is that without the spins. The cell was relaxed in a magnetic order of lower symmetry.", "hse06_gap_eV": 4.63, "r2scan_rvv10_gap_without_spin_orbit_coupling_eV": 2.4, "spin_orbit_coupling_included": false, "bare_ionisation_energy_eV": 6.06, "bare_electron_affinity_eV": 1.43}, "film": {"formula": "NiAl", "space_group": "Pm-3m", "lattice_lengths_A": [2.857, 2.857, 2.857], "face": "(110)", "cells_in_the_ending": 1, "outer_planes_before_relaxing": "NiAl, NiAl at 2.0 Å", "on_the_relaxed_bare_face": "each element's outermost atom lies at a depth of 0.0 Å for Al and 0.2 Å for Ni", "note": "The lattice lengths are the unstrained crystal's, and the bare levels the strained film's.", "bare_work_function_eV": 4.93}, "fit": "3 cells of NiAl(110) on 2 of NiO(100), with [001] along [011], in 34.4 Å² and 108 atoms; the film is strained by +2.8% and −3.3% in the plane and −0.6% along its normal", "values": {"electron_barrier_eV": 2.54, "hole_barrier_eV": 2.08, "work_of_separation_J_per_m2": 1.98, "shortest_distance_across_A": 1.89, "interface_dipole_eV": 0.95}, "standard_errors": {}, "definitions": {"electron_barrier_eV": "The substrate's conduction edge less the Fermi level.", "hole_barrier_eV": "The Fermi level less the substrate's valence edge.", "work_of_separation_J_per_m2": "The energy to part the interface into two relaxed slabs, with the film still strained.", "shortest_distance_across_A": "The shortest distance between an atom of the substrate and one of the film.", "interface_dipole_eV": "How far joining raises the film's levels against the substrate's, from where a common vacuum level puts them."}, "search": ["the learned potential PET-MAD, with D3's dispersion, relaxed 32 placings, and has a work of separation of 0.98 J/m² for this one", "NiO ends, before relaxing and in one cell of its face, in Ni₂O₂, Ni₂O₂ at 2.1 Å", "NiAl ends, before relaxing and in one cell of its face, in NiAl, NiAl at 2.0 Å", "the potential has no spin, and was given Mg in place of Ni"], "other_endings": [], "bonding": "shortest distance across 1.89 Å (Al–O, the film's atom first); contacts within 1.17 times their covalent radii and 0.7 Å of both atoms' shortest: Al–O 5.8 per nm² at 1.89 Å, Ni–Ni 8.7 per nm² at 2.49–2.56 Å, Al–Ni 5.8 per nm² at 2.72–2.73 Å", "magnetism": ["bulk NiO is antiferromagnetic, with 1.6 µB on Ni, which came lowest from 3 collinear starts in VASP's r²SCAN before it was relaxed, by 170 meV for each magnetic atom; longer and non-collinear orders weren't tried, and the real crystal's may differ", "in our DFT code's spheres, which differ from VASP's, its magnetic atoms nearest the interface have 1.4 µB on Ni, against 1.6 µB on Ni at the bare face; inside the slab they have 1.6 µB on Ni", "NiO's cells are counted as magnetic ones, and its slab's moments needn't cancel", "with spins started as in the bulk, the joined cell has 0.1 µB, and its parts 0.0"], "moments_of_the_structures_atoms_bohr_magnetons": [1.56, 0.06, -1.56, -0.06, 1.58, -0.03, -1.58, 0.03, 1.56, -0.0, -1.57, 0.0, 1.57, -0.0, -1.57, 0.0, 1.57, -0.0, -1.57, -0.0, 1.57, -0.0, -1.57, -0.01, 1.57, 0.01, -1.57, 0.01, 1.58, -0.01, -1.54, 0.01, 1.42, -0.05, -1.39, 0.04, 1.56, 0.06, -1.56, -0.06, 1.58, -0.03, -1.58, 0.03, 1.56, -0.0, -1.56, -0.0, 1.57, -0.0, -1.57, 0.0, 1.57, 0.0, -1.57, 0.0, 1.57, 0.0, -1.57, 0.0, 1.57, -0.01, -1.56, -0.01, 1.54, -0.0, -1.58, -0.01, 1.42, -0.02, -1.4, 0.05, -0.0, 0.0, 0.03, 0.0, 0.02, 0.0, -0.03, 0.0, 0.0, -0.01, 0.09, 0.0, 0.02, -0.0, 0.0, 0.0, 0.01, 0.0, 0.02, 0.0, -0.08, 0.01, -0.1, -0.01, -0.0, -0.0, 0.01, 0.0, 0.03, 0.0, 0.02, 0.0, 0.02, 0.0, -0.09, -0.0], "structure": {"cell_A": [[2.936, 0.0, 0.0], [0.0, 11.725, 0.0], [0.0, 0.0, 43.2]], "symbols": "Ni O Ni O Ni O Ni O Ni O Ni O Ni O Ni O Ni O Ni O Ni O Ni O Ni O Ni O Ni O Ni O Ni O Ni O Ni O Ni O Ni O Ni O Ni O Ni O Ni O Ni O Ni O Ni O Ni O Ni O Ni O Ni O Ni O Ni O Ni O Ni O Ni Al Ni Al Ni Al Ni Al Ni Al Ni Al Ni Al Ni Al Ni Al Ni Al Ni Al Ni Al Ni Al Ni Al Ni Al Ni Al Ni Al Ni Al", "substrate_atoms": 72, "positions_from_the_learned_potential_A": [[2.93, 5.84, 6.85], [1.47, 1.44, 6.84], [2.93, 2.91, 6.85], [1.47, 4.37, 6.84], [1.47, 1.44, 8.95], [2.93, 2.91, 8.97], [1.47, 4.37, 8.95], [2.93, 5.84, 8.97], [2.94, 2.91, 11.05], [1.47, 4.37, 11.07], [2.94, 5.84, 11.05], [1.47, 1.44, 11.07], [1.47, 4.37, 13.16], [0.0, 5.84, 13.16], [1.47, 1.44, 13.16], [0.0, 2.91, 13.16], [0.0, 5.84, 15.23], [1.47, 1.45, 15.23], [0.0, 2.91, 15.23], [1.47, 4.38, 15.23], [1.47, 1.45, 17.31], [0.0, 2.92, 17.31], [1.47, 4.38, 17.31], [0.0, 5.85, 17.31], [0.0, 2.93, 19.43], [1.47, 4.4, 19.43], [0.0, 5.85, 19.45], [1.47, 1.47, 19.37], [1.47, 4.38, 21.59], [0.0, 5.85, 21.65], [1.47, 1.44, 21.46], [0.0, 2.95, 21.51], [0.0, 11.71, 23.57], [1.47, 1.4, 23.45], [0.0, 2.77, 23.66], [1.47, 4.3, 23.82], [2.93, 11.7, 6.85], [1.47, 7.3, 6.84], [2.93, 8.77, 6.85], [1.47, 10.24, 6.84], [1.47, 7.3, 8.95], [2.93, 8.77, 8.97], [1.47, 10.23, 8.95], [2.93, 11.7, 8.97], [2.94, 8.77, 11.05], [1.47, 10.23, 11.07], [2.94, 11.7, 11.05], [1.47, 7.3, 11.07], [1.47, 10.23, 13.16], [0.0, 11.7, 13.16], [1.47, 7.3, 13.16], [0.0, 8.77, 13.16], [0.0, 11.7, 15.23], [1.47, 7.31, 15.23], [0.0, 8.77, 15.23], [1.47, 10.24, 15.23], [1.47, 7.31, 17.31], [0.0, 8.78, 17.31], [1.47, 10.24, 17.31], [0.0, 11.71, 17.31], [0.0, 8.76, 19.43], [1.47, 10.23, 19.37], [0.0, 11.71, 19.39], [1.47, 7.29, 19.43], [1.47, 10.26, 21.46], [0.0, 11.71, 21.4], [1.47, 7.32, 21.59], [0.0, 8.75, 21.51], [0.0, 5.84, 23.86], [1.47, 7.39, 23.82], [0.0, 8.92, 23.66], [1.47, 10.29, 23.45], [0.01, 3.89, 36.2], [1.48, 5.85, 36.36], [0.01, 5.84, 34.24], [1.48, 3.89, 34.3], [0.01, 3.89, 32.29], [1.48, 5.84, 32.28], [0.01, 5.84, 30.32], [1.48, 3.88, 30.29], [0.01, 3.9, 28.28], [1.48, 5.84, 28.37], [0.01, 5.85, 26.54], [1.48, 4.01, 25.92], [0.01, 11.71, 36.2], [1.48, 1.94, 36.36], [0.01, 1.94, 34.24], [1.48, 11.71, 34.3], [0.01, 11.71, 32.29], [1.48, 1.94, 32.28], [0.01, 1.94, 30.28], [1.48, 11.71, 30.3], [0.01, 11.71, 28.35], [1.48, 1.96, 28.28], [0.01, 1.99, 26.38], [1.48, 11.71, 26.35], [0.01, 7.8, 36.2], [1.48, 9.76, 36.36], [0.01, 9.75, 34.24], [1.48, 7.8, 34.3], [0.01, 7.8, 32.29], [1.48, 9.75, 32.28], [0.01, 9.74, 30.28], [1.48, 7.8, 30.29], [0.01, 7.79, 28.28], [1.48, 9.73, 28.28], [0.01, 9.7, 26.38], [1.47, 7.68, 25.92]], "relaxed_positions_A": [[2.93, 5.84, 6.85], [1.47, 1.44, 6.84], [2.93, 2.91, 6.85], [1.47, 4.37, 6.84], [1.47, 1.44, 8.95], [2.93, 2.91, 8.97], [1.47, 4.37, 8.95], [2.93, 5.84, 8.97], [2.94, 2.91, 11.05], [1.47, 4.37, 11.07], [2.94, 5.84, 11.05], [1.47, 1.44, 11.07], [1.47, 4.37, 13.16], [0.0, 5.84, 13.16], [1.47, 1.44, 13.16], [0.0, 2.91, 13.16], [0.0, 5.84, 15.23], [1.47, 1.45, 15.23], [0.0, 2.91, 15.23], [1.47, 4.38, 15.23], [1.47, 1.45, 17.31], [0.0, 2.92, 17.31], [1.47, 4.38, 17.31], [0.0, 5.85, 17.31], [0.0, 2.94, 19.41], [1.47, 4.41, 19.43], [0.0, 5.85, 19.44], [1.47, 1.47, 19.37], [1.47, 4.39, 21.55], [0.0, 5.86, 21.62], [1.47, 1.45, 21.43], [0.0, 2.96, 21.49], [0.0, 11.71, 23.62], [1.47, 1.41, 23.4], [0.0, 2.77, 23.63], [1.47, 4.3, 23.76], [2.93, 11.7, 6.85], [1.47, 7.3, 6.84], [2.93, 8.77, 6.85], [1.47, 10.24, 6.84], [1.47, 7.3, 8.95], [2.93, 8.77, 8.97], [1.47, 10.23, 8.95], [2.93, 11.7, 8.97], [2.94, 8.77, 11.05], [1.47, 10.23, 11.07], [2.94, 11.7, 11.05], [1.47, 7.3, 11.07], [1.47, 10.23, 13.16], [0.0, 11.7, 13.16], [1.47, 7.3, 13.16], [0.0, 8.77, 13.16], [0.0, 11.7, 15.23], [1.47, 7.31, 15.23], [0.0, 8.77, 15.23], [1.47, 10.24, 15.23], [1.47, 7.31, 17.31], [0.0, 8.78, 17.31], [1.47, 10.24, 17.31], [0.0, 11.71, 17.31], [0.0, 8.77, 19.41], [1.47, 10.23, 19.37], [0.0, 11.71, 19.37], [1.47, 7.3, 19.44], [1.47, 10.27, 21.43], [0.0, 11.72, 21.41], [1.47, 7.33, 21.55], [0.0, 8.75, 21.5], [0.0, 5.85, 23.76], [1.47, 7.41, 23.76], [0.0, 8.94, 23.63], [1.47, 10.31, 23.4], [0.01, 3.89, 35.9], [1.47, 5.85, 36.06], [0.01, 5.85, 33.94], [1.47, 3.89, 34.0], [0.01, 3.89, 31.99], [1.47, 5.85, 31.98], [0.01, 5.84, 30.01], [1.47, 3.88, 29.97], [0.01, 3.89, 27.95], [1.47, 5.85, 28.06], [0.01, 5.85, 26.25], [1.47, 3.99, 25.63], [0.01, 11.71, 35.9], [1.47, 1.94, 36.06], [0.01, 1.94, 33.94], [1.47, 11.71, 34.0], [0.01, 11.71, 31.99], [1.47, 1.94, 31.98], [0.01, 1.94, 29.95], [1.47, 11.71, 29.98], [0.01, 11.71, 27.97], [1.47, 1.95, 27.95], [0.01, 1.98, 26.06], [1.47, 11.71, 25.92], [0.01, 7.8, 35.9], [1.47, 9.76, 36.06], [0.01, 9.76, 33.94], [1.47, 7.8, 34.0], [0.01, 7.8, 31.99], [1.47, 9.75, 31.98], [0.01, 9.75, 29.96], [1.47, 7.81, 29.97], [0.01, 7.8, 27.95], [1.47, 9.74, 27.96], [0.01, 9.72, 26.07], [1.47, 7.71, 25.63]], "largest_force_eV_per_A": 0.075}, "run_times": ["structure search with the learned potential PET-MAD and D3 (108 atoms): 160 s on 16 vCPUs (AMD EPYC).", "r²SCAN+rVV10 potentials and edges of a bulk crystal in our DFT code (4 atoms): 7 s on 16 vCPUs (AMD EPYC).", "HSE06 band edges of a bulk crystal in our DFT code (4 atoms): 9 s on 16 vCPUs (AMD EPYC).", "r²SCAN+rVV10 relaxation of a slab in our DFT code, 3 runs (36 to 108 atoms): 46 to 2,252 s each on 16 vCPUs (AMD EPYC, Intel Xeon).", "r²SCAN+rVV10 single point of a slab in our DFT code (108 atoms): 557 s on 60 vCPUs (AMD EPYC).", "r²SCAN+rVV10 single point of a slab in our DFT code, 2 runs (36 to 72 atoms): 72 to 310 s each on 16 vCPUs (AMD EPYC)."]}